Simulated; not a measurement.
{"material": "P-4m2 InGaP₂(001) [zincblende (100)] on Fm-3m MnSe(100)", "family": "junctions of semiconductors and insulators", "design": {"substrate": "MnSe", "film": "InGaP2", "fit": 1}, "method": "One abrupt interface between two stoichiometric slabs in vacuum, at 0 K, with the film strained to the substrate. Indices are on the axes of each space group's standard setting. Each crystal was relaxed beforehand in r²SCAN+rVV10 in VASP. The learned potential PET-MAD ranked its faces and endings, and with D3 chose the arrangement, and but for magnetic metals and some other magnets set the film's thinning and inner displacements and each slab's far face, which DFT holds as they are. r²SCAN+rVV10 in our DFT code (PAW, 480 eV, dipole correction) relaxed up to 6 Å on each side of the interface, and the same atoms of each slab alone, for up to three pairs of endings. The values are those of the pair with the highest work of separation less the cost of its two cuts, which is the potential's less what the bare slabs gain in DFT. Band edges are those of the unstrained bulk crystals in HSE06, plus any spin–orbit shift from r²SCAN in VASP, lined up by the atoms' potentials in each slab's middle, and followed to the interface along any field there.", "check_against_measurements": {"summary": "The valence offsets were compared with published measurements on 103 pairs, whatever face was measured, and the conduction offsets on 40, many of them derived from measured gaps. They were 0.91 and 0.93 eV off (root mean square). Half of the valence offsets were within 0.38 eV, but 19 missed by over 1 eV, and the worst by 3.9 eV. Sorted afterwards, those with a face that is said to be made neutral by a partly filled plane, or with a warning of a field, did no better than predicting no change, and those with a gap of over 6 eV were about 1.2 eV off. The work and the dipole are unchecked. About a fifth of the library was added after this comparison: most of its magnets, ordered alloys and semimetals, every crystal of over 24 atoms, and those with Pr, Nd or a noble gas.", "properties": {"valence offset": {"bar": "missed, with a mean error in a change of 0.92 eV, against a bar of 0.35 and 1.76 for predicting no change", "least_change_taken_as_resolved": "0.95 eV"}, "conduction offset": {"bar": "missed, with a mean error in a change of 0.70 eV, against a bar of 0.35 and 1.42 for predicting no change", "least_change_taken_as_resolved": "0.95 eV"}}}, "warnings": ["HSE06 can miss a magnet's gap by over 1 eV. It makes those of iron(III)'s and chromium(III)'s oxides too wide, and those of manganese(II)'s compounds too narrow.", "Under this face, InGaP₂'s ordered cell has planes with unlike shares of In and Ga, where a random alloy's are alike. So its bare levels and the values belong to this ordering and ending, and needn't be the alloy's.", "InGaP₂ is a small ordered cell, which stands for a crystal whose mixed atoms are usually disordered. Its gap and band edges may differ from a random one's by a few tenths of an eV.", "Nothing tests how far the two crystals would react in time, or whether this interface could be grown. Other faces, endings or oxygen contents can give very different values."], "caution": "Some of these results are doubtful; see the notes after them.", "substrate": {"formula": "MnSe", "space_group": "Fm-3m", "lattice_lengths_A": [5.398, 5.398, 5.398], "face": "(100)", "cells_in_the_ending": 1, "outer_planes_before_relaxing": "Mn₂Se₂, Mn₂Se₂ at 2.7 Å", "on_the_relaxed_bare_face": "each element's outermost atom lies at a depth of 0.0 Å for Se and 0.3 Å for Mn", "space_group_note": "The group is that without the spins. The cell was relaxed in a magnetic order of lower symmetry.", "hse06_gap_eV": 2.2, "r2scan_rvv10_gap_without_spin_orbit_coupling_eV": 1.45, "spin_orbit_coupling_included": true, "bare_ionisation_energy_eV": 4.96, "bare_electron_affinity_eV": 2.76}, "film": {"formula": "InGaP2", "space_group": "P-4m2", "lattice_lengths_A": [3.985, 3.985, 5.709], "face": "(001)", "cells_in_the_ending": 2, "outer_planes_before_relaxing": "Ga, P₂ at 1.3 Å, In₂ at 2.9 Å", "on_the_relaxed_bare_face": "each element's outermost atom lies at a depth of 0.0 Å for Ga, 0.1 Å for P and 1.8 Å for In", "note": "The lattice lengths are the unstrained crystal's, and the bare levels the strained film's.", "hse06_gap_eV": 1.78, "r2scan_rvv10_gap_without_spin_orbit_coupling_eV": 1.39, "spin_orbit_coupling_included": true, "bare_ionisation_energy_eV": 5.09, "bare_electron_affinity_eV": 3.31}, "fit": "4 cells of InGaP₂(001) on 2 of MnSe(100), with [010] along [01-1], in 58.3 Å² and 136 atoms; the film is strained by −4.1% and −4.3% in the plane and +4.1% along its normal", "values": {"valence_offset_eV": 0.19, "conduction_offset_eV": -0.22, "work_of_separation_J_per_m2": 1.01, "shortest_distance_across_A": 2.63, "interface_dipole_eV": 0.33, "alignment": "straddling (type I), with the lower conduction edge in InGaP₂ and the higher valence edge in InGaP₂"}, "standard_errors": {"valence_offset_eV": 0.05, "conduction_offset_eV": 0.05, "interface_dipole_eV": 0.26, "shortest_distance_across_A": 0.06}, "definitions": {"valence_offset_eV": "The film's valence edge less the substrate's.", "conduction_offset_eV": "The film's conduction edge less the substrate's.", "work_of_separation_J_per_m2": "The energy to part the interface into two relaxed slabs, with the film still strained.", "shortest_distance_across_A": "The shortest distance between an atom of the substrate and one of the film.", "interface_dipole_eV": "How far joining raises the film's levels against the substrate's, from where a common vacuum level puts them.", "standard_errors": "Rough allowances for tied endings, a field in a slab, charge in r²SCAN's bands or a semimetal's gap on the k-mesh. They aren't statistical, and leave out the method's own error."}, "search": ["the learned potential PET-MAD, with D3's dispersion, relaxed 32 placings of 2 pairs of endings, and has a work of separation of 0.93 J/m² for this one", "MnSe ends, before relaxing and in one cell of its face, in Mn₂Se₂, Mn₂Se₂ at 2.7 Å", "InGaP₂(001) is made neutral by a partly filled outer plane, and ends, before relaxing and in 2 cells of its face, in Ga, P₂ at 1.3 Å, In₂ at 2.9 Å", "InGaP₂'s indices are on its ordered cell's axes, and its (001) is the (100) face of its parent zincblende", "the potential has no spin, and was given Mg in place of Mn"], "other_endings": ["in the same DFT with InGaP₂ ending in In, P₂ at 1.5 Å, Ga₂ at 2.9 Å, which ranks 0.01 J/m² behind: valence offset +0.10 eV, conduction offset −0.32 eV, dipole −0.19 eV and work of separation 1.00 J/m², with a bare ionisation energy of 4.67 eV for InGaP₂ and P–Mn nearest across (its joined cell's furthest atom, of In, moved 0.95 Å; less sure, for a rearranged bare slab)", "another pair of endings ties with the first, in this ranking or in the potential's alone, so its values could have come first"], "bonding": "shortest distance across 2.63 Å (P–Mn, the film's atom first); contacts within 1.17 times their covalent radii and 0.7 Å of both atoms' shortest: P–Mn 6.9 per nm² at 2.63 Å, Ga–Se 6.9 per nm² at 2.73 Å, Ga–Mn 6.9 per nm² at 2.96–2.98 Å", "magnetism": ["bulk MnSe is antiferromagnetic, with 4.4 µB on Mn, which came lowest from 3 collinear starts in VASP's r²SCAN before it was relaxed, by 59 meV for each magnetic atom; longer and non-collinear orders weren't tried, and the real crystal's may differ", "in our DFT code's spheres, which differ from VASP's, its magnetic atoms nearest the interface have 4.3 µB on Mn, against 4.3 µB on Mn at the bare face; inside the slab they have 4.4 µB on Mn", "MnSe's cells are counted as magnetic ones, and its slab's moments needn't cancel", "MnSe's spin–orbit shifts are for one arbitrary direction of its spins", "with spins started as in the bulk, the joined cell has 0.0 µB, and its parts 0.0"], "moments_of_the_structures_atoms_bohr_magnetons": [4.36, 0.02, -4.36, -0.02, 4.38, -0.01, -4.38, 0.01, 4.36, 0.0, -4.36, -0.0, 4.35, -0.0, -4.35, 0.0, 4.35, 0.0, -4.35, -0.0, 4.35, 0.0, -4.35, -0.0, 4.36, -0.0, -4.36, 0.0, 4.36, 0.0, -4.36, 0.01, 4.29, -0.01, -4.29, 0.01, 4.36, 0.02, -4.36, -0.02, 4.38, -0.01, -4.38, 0.01, 4.36, 0.0, -4.36, -0.0, 4.35, -0.0, -4.35, 0.0, 4.35, 0.0, -4.35, -0.0, 4.35, 0.0, -4.35, -0.0, 4.36, -0.0, -4.36, 0.0, 4.36, -0.01, -4.36, -0.0, 4.28, -0.01, -4.28, 0.01, -0.0, 0.0, 0.0, -0.0, -0.0, -0.0, -0.0, -0.0, -0.0, 0.0, 0.0, 0.0, 0.0, 0.0, 0.0, -0.0, -0.0, 0.0, -0.0, -0.0, -0.0, -0.0, -0.0, 0.0, 0.0, -0.0, 0.0, 0.01, 0.01, 0.01, 0.01, -0.01, -0.0, -0.0, 0.0, -0.0, -0.0, 0.0, 0.0, -0.0, -0.0, 0.0, 0.0, -0.0, -0.0, -0.0, -0.0, 0.0, 0.0, -0.0, 0.0, 0.0, 0.0, 0.0, 0.0, -0.0, -0.0, 0.0, -0.0, -0.01, -0.01, -0.01, -0.01, 0.01], "structure": {"cell_A": [[0.0, 7.63, 0.0], [-7.639, 0.0, 0.0], [0.0, 0.0, 60.48]], "symbols": "Mn Se Mn Se Mn Se Mn Se Mn Se Mn Se Mn Se Mn Se Mn Se Mn Se Mn Se Mn Se Mn Se Mn Se Mn Se Mn Se Mn Se Mn Se Mn Se Mn Se Mn Se Mn Se Mn Se Mn Se Mn Se Mn Se Mn Se Mn Se Mn Se Mn Se Mn Se Mn Se Mn Se Mn Se Mn Se Mn Se Ga P P In In P P Ga Ga P P In In P P Ga Ga P P In In P P Ga Ga P P In In P P Ga Ga P P In In P P Ga Ga P P In In P P Ga Ga P P In In P P Ga Ga P P In In P P Ga", "substrate_atoms": 72, "positions_from_the_learned_potential_A": [[-3.82, 7.61, 7.57], [-1.91, 1.88, 7.34], [-3.82, 3.79, 7.57], [-1.91, 5.69, 7.34], [-1.91, 1.88, 10.09], [-3.82, 3.79, 10.2], [-1.91, 5.7, 10.09], [-3.82, 7.6, 10.2], [-3.82, 3.79, 12.91], [-1.91, 5.7, 12.91], [-3.82, 7.6, 12.91], [-1.91, 1.88, 12.91], [-1.91, 5.7, 15.61], [-3.82, 7.61, 15.61], [-1.91, 1.88, 15.61], [-3.82, 3.79, 15.61], [-3.82, 7.61, 18.31], [-1.91, 1.89, 18.31], [-3.82, 3.8, 18.31], [-1.91, 5.7, 18.31], [-1.91, 1.89, 21.01], [-3.82, 3.8, 21.01], [-1.91, 5.71, 21.01], [-3.82, 7.62, 21.01], [-3.82, 3.81, 23.71], [-1.91, 5.71, 23.71], [-3.82, 7.62, 23.71], [-1.91, 1.9, 23.71], [-1.98, 5.72, 26.42], [-3.82, 0.05, 26.46], [-1.84, 1.9, 26.42], [-3.82, 3.75, 26.46], [-3.82, 0.19, 29.14], [-1.78, 1.9, 29.18], [-7.64, 4.01, 29.14], [-2.04, 5.71, 29.18], [-0.0, 7.61, 7.57], [-5.73, 1.88, 7.34], [-0.0, 3.79, 7.57], [-5.73, 5.69, 7.34], [-5.73, 1.88, 10.09], [-0.0, 3.79, 10.2], [-5.73, 5.7, 10.09], [-0.0, 7.6, 10.2], [-7.64, 3.79, 12.91], [-5.73, 5.7, 12.91], [-7.64, 7.6, 12.91], [-5.73, 1.88, 12.91], [-5.73, 5.7, 15.61], [-7.64, 7.61, 15.61], [-5.73, 1.88, 15.61], [-7.64, 3.79, 15.61], [-7.64, 7.61, 18.31], [-5.73, 1.89, 18.31], [-7.64, 3.8, 18.31], [-5.73, 5.7, 18.31], [-5.73, 1.89, 21.01], [-7.64, 3.8, 21.01], [-5.73, 5.71, 21.01], [-7.64, 7.62, 21.01], [-7.64, 3.81, 23.71], [-5.73, 5.71, 23.71], [-7.64, 7.62, 23.71], [-5.73, 1.9, 23.71], [-5.66, 5.72, 26.42], [-7.64, 7.56, 26.45], [-5.8, 1.9, 26.42], [-7.64, 3.86, 26.46], [-7.64, 7.43, 29.14], [-5.86, 1.9, 29.18], [-3.82, 3.61, 29.14], [-5.6, 5.71, 29.18], [-3.82, 1.91, 53.14], [-5.46, 5.72, 53.01], [-6.0, 1.91, 53.0], [-1.92, 7.63, 51.31], [-5.74, 7.63, 51.31], [-3.83, 7.63, 49.68], [-0.01, 7.62, 49.68], [-3.82, 1.9, 48.33], [-0.0, 1.9, 48.33], [-5.73, 5.72, 46.97], [-5.73, 1.9, 46.97], [-1.91, 7.63, 45.36], [-5.73, 7.63, 45.36], [-3.82, 7.63, 43.75], [-0.0, 7.63, 43.75], [-3.82, 1.9, 42.39], [-0.0, 1.9, 42.39], [-5.73, 5.72, 41.03], [-5.73, 1.9, 41.03], [-1.91, 7.63, 39.42], [-5.73, 7.63, 39.42], [-3.82, 7.63, 37.81], [-0.0, 7.63, 37.81], [-3.82, 1.9, 36.45], [-0.0, 1.9, 36.45], [-5.72, 5.72, 35.1], [-5.74, 1.9, 35.1], [-1.91, 7.62, 33.48], [-5.73, 7.62, 33.48], [-3.82, 0.25, 31.85], [-7.64, 7.37, 31.85], [-0.01, 1.9, 31.24], [-7.64, 5.72, 53.14], [-1.64, 1.91, 53.01], [-2.18, 5.72, 53.0], [-5.74, 3.81, 51.31], [-1.92, 3.81, 51.31], [-0.01, 3.81, 49.68], [-3.83, 3.81, 49.68], [-0.0, 5.72, 48.33], [-3.82, 5.72, 48.33], [-1.91, 1.9, 46.97], [-1.91, 5.72, 46.97], [-5.73, 3.81, 45.36], [-1.91, 3.81, 45.36], [-0.0, 3.81, 43.75], [-3.82, 3.81, 43.75], [-0.0, 5.72, 42.39], [-3.82, 5.72, 42.39], [-1.91, 1.9, 41.03], [-1.91, 5.72, 41.03], [-5.73, 3.81, 39.42], [-1.91, 3.81, 39.42], [-0.0, 3.81, 37.81], [-3.82, 3.81, 37.81], [-0.0, 5.72, 36.45], [-3.82, 5.72, 36.45], [-1.9, 1.9, 35.1], [-1.92, 5.72, 35.1], [-5.73, 3.81, 33.48], [-1.91, 3.81, 33.48], [-7.64, 4.06, 31.85], [-3.82, 3.55, 31.85], [-3.83, 5.71, 31.24]], "relaxed_positions_A": [[-3.82, 7.61, 7.57], [-1.91, 1.88, 7.34], [-3.82, 3.79, 7.57], [-1.91, 5.69, 7.34], [-1.91, 1.88, 10.09], [-3.82, 3.79, 10.2], [-1.91, 5.7, 10.09], [-3.82, 7.6, 10.2], [-3.82, 3.79, 12.91], [-1.91, 5.7, 12.91], [-3.82, 7.6, 12.91], [-1.91, 1.88, 12.91], [-1.91, 5.7, 15.61], [-3.82, 7.61, 15.61], [-1.91, 1.88, 15.61], [-3.82, 3.79, 15.61], [-3.82, 7.61, 18.31], [-1.91, 1.89, 18.31], [-3.82, 3.8, 18.31], [-1.91, 5.7, 18.31], [-1.91, 1.89, 21.01], [-3.82, 3.8, 21.01], [-1.91, 5.71, 21.01], [-3.82, 7.62, 21.01], [-3.82, 3.81, 23.71], [-1.91, 5.71, 23.71], [-3.82, 7.62, 23.71], [-1.91, 1.9, 23.71], [-1.97, 5.72, 26.43], [-3.82, 0.04, 26.44], [-1.85, 1.9, 26.43], [-3.82, 3.75, 26.44], [-3.82, 0.26, 29.17], [-1.77, 1.91, 29.13], [-7.64, 4.07, 29.17], [-2.05, 5.72, 29.13], [-0.0, 7.61, 7.57], [-5.73, 1.88, 7.34], [-0.0, 3.79, 7.57], [-5.73, 5.69, 7.34], [-5.73, 1.88, 10.09], [-0.0, 3.79, 10.2], [-5.73, 5.7, 10.09], [-0.0, 7.6, 10.2], [-7.64, 3.79, 12.91], [-5.73, 5.7, 12.91], [-7.64, 7.6, 12.91], [-5.73, 1.88, 12.91], [-5.73, 5.7, 15.61], [-7.64, 7.61, 15.61], [-5.73, 1.88, 15.61], [-7.64, 3.79, 15.61], [-7.64, 7.61, 18.31], [-5.73, 1.89, 18.31], [-7.64, 3.8, 18.31], [-5.73, 5.7, 18.31], [-5.73, 1.89, 21.01], [-7.64, 3.8, 21.01], [-5.73, 5.71, 21.01], [-7.64, 7.62, 21.01], [-7.64, 3.81, 23.71], [-5.73, 5.71, 23.71], [-7.64, 7.62, 23.71], [-5.73, 1.9, 23.71], [-5.67, 5.72, 26.43], [-7.64, 7.57, 26.44], [-5.79, 1.9, 26.43], [-7.64, 3.86, 26.44], [-7.64, 7.38, 29.18], [-5.87, 1.91, 29.13], [-3.82, 3.57, 29.18], [-5.59, 5.72, 29.13], [-3.82, 1.9, 53.12], [-5.46, 5.72, 52.98], [-5.99, 1.9, 52.98], [-1.91, 7.63, 51.28], [-5.74, 7.62, 51.28], [-3.82, 7.62, 49.66], [-0.0, 7.62, 49.66], [-3.82, 1.9, 48.31], [-0.0, 1.9, 48.31], [-5.73, 5.71, 46.95], [-5.73, 1.9, 46.95], [-1.91, 7.62, 45.34], [-5.73, 7.62, 45.34], [-3.82, 7.62, 43.73], [-0.0, 7.62, 43.73], [-3.82, 1.9, 42.37], [-0.0, 1.9, 42.37], [-5.73, 5.71, 41.01], [-5.73, 1.9, 41.01], [-1.91, 7.62, 39.4], [-5.73, 7.62, 39.4], [-3.82, 7.62, 37.78], [-0.0, 7.62, 37.78], [-3.82, 1.9, 36.42], [-0.0, 1.9, 36.42], [-5.72, 5.71, 35.06], [-5.74, 1.9, 35.06], [-1.91, 7.62, 33.44], [-5.73, 7.62, 33.44], [-3.82, 0.28, 31.8], [-7.64, 7.33, 31.8], [-0.0, 1.9, 31.21], [-7.64, 5.72, 53.12], [-1.64, 1.9, 52.98], [-2.17, 5.72, 52.98], [-5.73, 3.81, 51.28], [-1.92, 3.81, 51.28], [-0.01, 3.81, 49.66], [-3.82, 3.8, 49.66], [-0.0, 5.71, 48.31], [-3.82, 5.71, 48.31], [-1.91, 1.9, 46.95], [-1.91, 5.71, 46.95], [-5.73, 3.81, 45.34], [-1.91, 3.81, 45.34], [-0.0, 3.81, 43.73], [-3.82, 3.81, 43.73], [-0.0, 5.71, 42.37], [-3.82, 5.71, 42.37], [-1.91, 1.9, 41.01], [-1.91, 5.71, 41.01], [-5.73, 3.81, 39.4], [-1.91, 3.81, 39.4], [-0.0, 3.81, 37.78], [-3.82, 3.81, 37.78], [-0.0, 5.71, 36.42], [-3.82, 5.71, 36.42], [-1.9, 1.9, 35.06], [-1.92, 5.72, 35.06], [-5.73, 3.81, 33.44], [-1.91, 3.81, 33.44], [-7.64, 4.09, 31.8], [-3.82, 3.52, 31.8], [-3.82, 5.71, 31.21]], "largest_force_eV_per_A": 0.063}, "notes_on_the_results": {"known_limit": "Our DFT code often warns that a k-mesh, which is shifted off Γ, lacks the crystal's symmetry. For 107 bulk crystals with that warning, the HSE06 gaps were within 0.1 eV of VASP's. Its effect on the slabs is untested. ", "warnings": ["InGaP₂'s bare levels, and so the dipole, are those of its partly filled plane, and may be far from a real surface's. So may the line-up, where the crystals hardly bond."]}, "run_times": ["structure search with the learned potential PET-MAD and D3 (136 atoms): 295 s on 16 vCPUs (AMD EPYC).", "r²SCAN+rVV10 potentials and edges of a bulk crystal in our DFT code, 2 runs (4 atoms): 5 to 10 s each on 16 vCPUs (AMD EPYC).", "HSE06 band edges of a bulk crystal in our DFT code, 2 runs (4 atoms): 8 to 18 s each on 16 vCPUs (AMD EPYC).", "r²SCAN+rVV10 relaxation of a slab in our DFT code, 5 runs (64 to 136 atoms): 37 to 606 s each on 16 vCPUs (AMD EPYC, Intel Xeon).", "r²SCAN+rVV10 single point of a slab in our DFT code, 2 runs (136 atoms): 454 to 470 s each on 60 vCPUs (Intel Xeon).", "r²SCAN+rVV10 single point of a slab in our DFT code, 3 runs (64 to 72 atoms): 48 to 155 s each on 16 vCPUs (AMD EPYC, Intel Xeon)."]}